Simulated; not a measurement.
{"material": "amorphous Al₅₁Si₄₄La₅ oxynitride with 15% N", "family": "silicate, aluminate and oxynitride glasses", "design": {"Al": 51, "Mg": 0, "Sr": 0, "La": 5, "Y": 0, "Sc": 0, "Ta": 0, "Ti": 0, "nitrogen": 15}, "nominal_atomic_percent": {"Al": 19.61, "Si": 16.92, "La": 1.92, "O": 52.31, "N": 9.23}, "method": "One small cell of this glass, which a learned potential quenched from the melt. r²SCAN in the DFT code relaxed the atoms without spin, in a cell whose volume the potential had set, and HSE06 was run on the result. A gap lies between a cell's highest filled and lowest empty levels at Γ, so tail and defect states count. The formation energy is from the elements' crystals and O₂ and N₂ molecules, with no correction. The quench is many orders of magnitude faster than any real melt's, and the glass has no hydrogen or pores, so a deposited film may be denser or lighter. This composition may crystallise, unmix or lose nitrogen when it is really melted.", "check_against_measurements": "None of these values has been checked against measurements.", "atoms_in_the_cell": {"Al": 16, "La": 2, "N": 8, "O": 43, "Si": 14}, "shows_crystalline_order": false, "formation_energy_ev_per_atom": -2.731, "r2scan_gap_ev": 3.61, "hse06_gap_ev": 4.857, "relaxation": {"converged": true, "steps": 8, "energy_change_ev": -0.091, "largest_force_left_ev_per_angstrom": 0.057}, "structure_from_the_learned_potential": {"cubic_cell_side_angstrom": 10.159, "positions_angstrom": {"Al": [[1.783, 0.762, 7.074], [9.044, 2.881, 8.861], [6.791, 4.276, 3.358], [8.861, 5.924, 8.04], [7.255, 1.948, 1.205], [8.437, 6.508, 0.887], [6.414, 8.918, 3.201], [9.814, 3.25, 6.13], [6.85, 3.675, 6.062], [3.804, 7.197, 9.393], [6.828, 4.641, 10.113], [6.213, 6.302, 5.754], [7.589, 1.099, 6.938], [1.631, 9.375, 0.374], [8.349, 1.545, 3.847], [3.075, 9.191, 2.779]], "La": [[4.81, 1.222, 4.504], [1.848, 5.141, 0.335]], "N": [[7.234, 7.257, 6.99], [6.922, 5.282, 1.702], [9.982, 6.171, 9.833], [8.754, 4.107, 7.45], [0.01, 7.236, 7.41], [8.689, 1.123, 8.361], [2.092, 7.801, 9.607], [7.426, 6.253, 9.408]], "O": [[7.188, 0.282, 3.593], [3.786, 3.195, 7.72], [2.508, 0.732, 3.377], [0.559, 3.079, 9.657], [1.001, 5.805, 2.649], [8.982, 9.116, 5.783], [8.214, 0.552, 0.796], [1.047, 1.039, 1.186], [4.977, 5.783, 3.209], [7.564, 8.92, 9.11], [6.642, 9.927, 6.316], [7.725, 2.798, 2.731], [10.051, 9.094, 9.724], [5.74, 4.844, 6.978], [8.241, 2.227, 5.581], [1.359, 9.381, 6.408], [4.746, 9.472, 3.321], [1.771, 0.683, 8.929], [1.363, 8.632, 2.106], [3.032, 7.552, 3.505], [3.483, 5.654, 8.521], [0.465, 7.609, 4.549], [9.189, 7.382, 2.217], [5.326, 4.109, 9.501], [4.307, 6.456, 0.802], [6.358, 7.86, 1.815], [0.176, 4.215, 4.766], [6.065, 2.138, 7.027], [5.484, 1.627, 1.371], [5.843, 3.205, 4.513], [3.381, 9.964, 0.959], [7.269, 5.088, 4.918], [1.537, 3.223, 2.701], [5.19, 7.933, 8.73], [10.025, 1.299, 3.559], [3.058, 2.378, 0.343], [4.508, 6.647, 5.572], [7.827, 3.182, 10.151], [3.605, 0.921, 6.68], [0.871, 2.15, 6.638], [2.746, 5.009, 4.352], [6.824, 7.869, 4.592], [4.773, 1.004, 9.085]], "Si": [[0.507, 7.56, 9.023], [4.236, 1.167, 0.459], [1.57, 1.874, 10.002], [4.568, 1.772, 7.686], [5.599, 6.423, 1.808], [1.326, 4.543, 3.724], [1.229, 1.567, 2.801], [4.604, 4.546, 8.142], [0.484, 7.435, 2.923], [7.463, 8.578, 5.934], [8.627, 10.06, 9.538], [0.24, 8.289, 6.053], [3.748, 6.322, 4.217], [6.747, 7.609, 8.602]]}}, "structure_relaxed_by_dft": {"cubic_cell_side_angstrom": 10.159, "positions_angstrom": {"Al": [[1.77, 0.762, 7.089], [9.051, 2.883, 8.862], [6.784, 4.273, 3.334], [8.858, 5.932, 8.0], [7.272, 1.938, 1.21], [8.47, 6.518, 0.884], [6.413, 8.924, 3.191], [9.822, 3.266, 6.148], [6.791, 3.651, 6.01], [3.819, 7.213, 9.337], [6.838, 4.641, 10.104], [6.217, 6.292, 5.754], [7.593, 1.089, 6.949], [1.632, 9.376, 0.37], [8.335, 1.542, 3.862], [3.075, 9.177, 2.784]], "La": [[4.791, 1.179, 4.543], [1.857, 5.194, 0.338]], "N": [[7.269, 7.238, 6.984], [6.94, 5.286, 1.687], [10.014, 6.196, 9.868], [8.783, 4.113, 7.467], [0.01, 7.236, 7.414], [8.698, 1.122, 8.374], [2.108, 7.819, 9.579], [7.463, 6.251, 9.405]], "O": [[7.153, 0.303, 3.598], [3.77, 3.199, 7.723], [2.492, 0.713, 3.391], [0.58, 3.095, 9.667], [0.975, 5.806, 2.657], [8.983, 9.121, 5.817], [8.223, 0.532, 0.811], [1.025, 1.057, 1.209], [4.973, 5.754, 3.174], [7.579, 8.913, 9.101], [6.645, 9.916, 6.329], [7.75, 2.798, 2.726], [10.062, 9.093, 9.726], [5.724, 4.832, 6.958], [8.22, 2.232, 5.585], [1.361, 9.386, 6.413], [4.739, 9.468, 3.328], [1.759, 0.686, 8.967], [1.362, 8.629, 2.1], [3.038, 7.528, 3.473], [3.479, 5.663, 8.491], [0.464, 7.628, 4.548], [9.182, 7.415, 2.218], [5.343, 4.12, 9.481], [4.314, 6.468, 0.763], [6.332, 7.855, 1.818], [0.169, 4.242, 4.787], [6.043, 2.127, 7.015], [5.496, 1.62, 1.364], [5.822, 3.171, 4.463], [3.384, 9.965, 0.969], [7.25, 5.07, 4.903], [1.538, 3.21, 2.761], [5.214, 7.936, 8.692], [10.019, 1.281, 3.599], [3.059, 2.382, 0.368], [4.524, 6.647, 5.536], [7.832, 3.176, 10.155], [3.579, 0.913, 6.712], [0.872, 2.152, 6.64], [2.74, 5.017, 4.359], [6.835, 7.883, 4.588], [4.764, 1.01, 9.091]], "Si": [[0.513, 7.564, 9.014], [4.238, 1.168, 0.466], [1.572, 1.886, 10.034], [4.546, 1.779, 7.692], [5.594, 6.414, 1.785], [1.315, 4.557, 3.743], [1.214, 1.559, 2.834], [4.594, 4.546, 8.13], [0.471, 7.444, 2.928], [7.464, 8.573, 5.932], [8.627, 10.052, 9.541], [0.239, 8.299, 6.062], [3.759, 6.303, 4.192], [6.769, 7.6, 8.594]]}}, "run_times": ["a learned potential's quench at 7 K/ps in LAMMPS, 4 melts to a run, 4 runs (398 to 403 atoms): 4,702 to 5,490 s each on 4 vCPUs (AMD EPYC).", "a learned potential's quench of 6 small cells in LAMMPS (78 atoms): 332 s on 4 vCPUs (AMD EPYC).", "r²SCAN relaxation, 6 runs (78 to 83 atoms): 24 to 52 s each on 16 vCPUs (AMD EPYC).", "r²SCAN single point, 6 runs (78 to 83 atoms): 6 to 16 s each on 16 vCPUs (AMD EPYC, Intel Xeon).", "HSE06 single point, 6 runs (78 to 83 atoms): 12 to 20 s each on 16 vCPUs (AMD EPYC)."]}